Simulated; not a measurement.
{"property": "how strain changes a point defect's energies", "host": "wurtzite AlN", "formula": "AlN", "defect": "Be on a site of Al paired with Zn on a site of Al", "symbol": "Be_Al–Zn_Al", "method": "Plane-wave PAW DFT, in a supercell of 300 sites with one k-point at Γ, Gaussian smearing of 0.01 eV and no symmetry, at 0 K and without vibrations, dispersion or spin–orbit coupling. Each charge starts from its own lowest site, structure and spin, which a search of many sites, rebonded shapes and random moves had found in r²SCAN and HSE06, without strain and with an older build. HSE06 relaxed the atoms to 0.005 eV/Å without strain, and to 0.01 at each strain of the series. DD-r²SCAN and r²SCAN each moved the atoms again, without strain. Each method has its own lattice and elastic constants, and its cutoff's middle is 510 eV in HSE06, 570 eV in DD-r²SCAN and 570 eV in r²SCAN. DD-r²SCAN is a dielectric-dependent global hybrid on r²SCAN, whose 23.6% of exact exchange is the inverse of r²SCAN's optical permittivity. G₀W₀ gives only the slope of the host's gap, on r²SCAN's orbitals and lattice and among 6×6×2 k-points, and warned that its gap or screening isn't converged. Each relaxed cell was searched for lower electronic states, with an open shell's net spin held. A strained one starts from the unstrained structure and magnetic order, so another form may come lower under strain. Dipoles come from the stress less the perfect supercell's, averaged over the defect's own symmetry. Charged formation energies have Kumagai and Oba's correction, with r²SCAN's static permittivity and its slope in the strain. Their dipoles take the band edge's own slope, in place of the program's estimated offset.", "known_error": "Against measurements, and as a share of their mean size, HSE06 missed the volumes of 12 dopants in Si, Ge, GaAs and diamond by 20% on average, the pressure shifts of 16 levels in Si, Ge, GaAs and InP by 19%, and the traceless dipoles of 6 defects in Si and diamond by 26%, with every clear sign right. Most of those levels' shifts are largely the band's own. No other host was checked, and so no oxide or nitride.", "definitions": "Strain and stress are positive in tension. The conventional cell's a lies along x and its b in the plane of x and y, and tensors are listed as xx, yy, zz, yz, xz and xy. The elastic dipole is minus the formation energy's slope in the strain, with the atoms' chemical potentials fixed. The relaxation volume is that energy's slope in the pressure, where 1 Å³ is 6.24 meV/GPa. It's the crystal's change of volume at a fixed number of sites. An atom's listed neighbours are only its nearest, and may leave out bonds that are over about a tenth longer. A charged defect's values depend on where its electrons go, and have the Fermi level tied to the valence band's top unless they name the conduction band. Where a strain splits either edge, dipoles and slopes take its mean, while the series takes the highest valence state and the lowest conduction one. Under biaxial strain the crystal is a film on the named plane with a free face, and under uniaxial stress a bar along the named direction with free sides, both by linear elasticity. Slopes are for the printed orientation under each equivalent plane or direction. The series takes at each sign the one that lowers the energy most, as if the defect could turn. Each charge is oriented and turned by itself, so the difference of two charges' printed slopes needn't be a level's. The values hold only for the printed form and its copies under the host's symmetry. Any form on an unlike site or along an unlike bond (basal instead of along c, or the reverse) wasn't strained, though it can lie close in energy and have slopes of the other sign.", "notes": ["At the charge 0: Another spin lay close in the search, so the spin is uncertain.", "At the charge -2: In the search this pair lay above its separated parts at every Fermi level, so it isn't bound, and would last only while they can't move.", "By the search it can also take the charge +1, at which it wasn't strained."], "host_crystal": {"space_group": "P6_3mc", "a_b_c_Å": {"HSE06": [3.105, 3.105, 4.968], "DD-r²SCAN": [3.094, 3.094, 4.951], "r²SCAN": [3.107, 3.107, 4.979]}, "volume_per_atom_Å3": {"HSE06": 10.37, "DD-r²SCAN": 10.26, "r²SCAN": 10.41}, "bulk_modulus_GPa": {"HSE06": 212, "DD-r²SCAN": 220, "r²SCAN": 210}, "elastic_constants_in_HSE06_GPa": {"C11": 406, "C12": 140, "C13": 110, "C33": 381, "C44": 123, "C66": 133}, "band_gap_eV": {"HSE06": 5.62, "DD-r²SCAN": 6.79, "r²SCAN": 4.91}, "gap_under_pressure_meV_per_GPa": {"HSE06": 43.7, "DD-r²SCAN": 43.8, "r²SCAN": 42.1, "G₀W₀": 47.5}, "dipole_to_add_per_unit_charge_for_the_conduction_band_in_HSE06_eV": [12.2, 12.2, 4.4, 0.0, 0.0, 0.0]}, "states": [{"charge": 0, "net_spin_μB": 0, "structure_in_HSE06": {"point_group_within_0.1_Å": "m", "in_words": "One Zn has 3 N at 1.96 Å and 1 N at 2.27 Å, and lies 0.15 Å from a site of Al, which in the perfect crystal has 4 neighbours at a mean 1.89 Å. One Be has 3 N at 1.70 to 1.75 Å, and lies 0.42 Å from a site of Al, which in the perfect crystal has 4 neighbours at a mean 1.89 Å. The largest moments, in μB, are -0.63 on N and 0.56 on N.", "nearest_atoms_Å": ["Be 0.81 0.47 1.11", "Zn -0.81 -0.47 -1.11", "N 2.24 -0.42 0.95", "N 0.75 2.15 0.95", "N -0.70 -0.41 1.16", "N -0.81 -2.37 -1.56", "N 0.84 0.49 -1.56", "N -2.46 0.49 -1.56", "N 0.73 0.42 3.65"]}, "Bader_charges_and_volumes_in_HSE06": "Zn +1.10 e and 10.2 Å³; Be +1.72 e and 1.7 Å³; the perfect host's Al +2.48 e and 3.7 Å³; the perfect host's N -2.48 e and 17.0 Å³", "elastic_dipole_eV": {"HSE06": [3.5, 3.3, 1.9, -0.2, -0.3, 0.1], "DD-r²SCAN": [3.8, 3.6, 2.8, -0.2, -0.4, 0.1], "r²SCAN": [2.8, 2.6, -0.5, -0.1, -0.1, 0.1]}, "relaxation_volume_Å3": {"HSE06": 2.2, "DD-r²SCAN": 2.4, "r²SCAN": 1.1}, "slopes_of_the_formation_energy": {"meV_per_%_of_biaxial_strain": {"(0 0 1)": {"HSE06": -57, "DD-r²SCAN": -58, "r²SCAN": -57}}, "meV_per_%_of_strain_under_uniaxial_stress": {"[1 0 0], [1 1 0]": {"HSE06": -21, "DD-r²SCAN": -22, "r²SCAN": -21}, "[0 1 0]": {"HSE06": -18, "DD-r²SCAN": -18, "r²SCAN": -19}}}}, {"charge": -1, "net_spin_μB": 1, "structure_in_HSE06": {"point_group_within_0.04_Å": "m", "in_words": "One Be has 4 N at 1.80 to 1.84 Å, and lies on a site of Al, which in the perfect crystal has 4 neighbours at a mean 1.89 Å. One Zn has 3 N at 1.95 to 1.98 Å and 1 N at 2.23 Å, and lies on a site of Al, which in the perfect crystal has 4 neighbours at a mean 1.89 Å. The largest moments, in μB, are 0.56 on N.", "nearest_atoms_Å": ["Zn 0.00 -0.92 -1.30", "Be 0.00 0.92 1.30", "N 1.50 1.72 0.72", "N -1.50 1.72 0.72", "N 0.00 -0.85 0.93", "N 0.00 0.84 3.13", "N 0.00 0.96 -1.84", "N 1.64 -1.90 -1.80", "N -1.64 -1.90 -1.80"]}, "Bader_charges_and_volumes_in_HSE06": "Be +1.72 e and 1.7 Å³; Zn +1.11 e and 10.2 Å³", "elastic_dipole_eV": {"HSE06": [4.4, 4.7, -7.5, -0.4, 0.0, 0.0], "DD-r²SCAN": [4.7, 5.1, -7.3, -0.3, 0.0, 0.0], "r²SCAN": [3.8, 4.1, -8.9, -0.5, 0.0, 0.0]}, "relaxation_volume_Å3": {"HSE06": 0.0, "DD-r²SCAN": 0.2, "r²SCAN": -0.7}, "relaxation_volume_with_the_Fermi_level_at_the_conduction_band_Å3": {"HSE06": -7.0, "DD-r²SCAN": -6.8, "r²SCAN": -7.4}, "slopes_of_the_formation_energy": {"meV_per_%_of_biaxial_strain": {"(0 0 1)": {"HSE06": -135, "DD-r²SCAN": -140, "r²SCAN": -128}}, "meV_per_%_of_strain_under_uniaxial_stress": {"[1 0 0]": {"HSE06": -45, "DD-r²SCAN": -47, "r²SCAN": -44}, "[1 1 0], [0 1 0]": {"HSE06": -49, "DD-r²SCAN": -51, "r²SCAN": -47}}}}, {"charge": -2, "net_spin_μB": 0, "structure_in_HSE06": {"point_group_within_0.1_Å": "m", "in_words": "One Be has 4 N at 1.75 to 1.86 Å, and lies on a site of Al, which in the perfect crystal has 4 neighbours at a mean 1.89 Å. One Zn has 4 N at 2.01 to 2.04 Å, and lies on a site of Al, which in the perfect crystal has 4 neighbours at a mean 1.89 Å.", "nearest_atoms_Å": ["Zn 0.00 -0.87 -1.23", "Be 0.00 0.87 1.23", "N 0.00 -0.82 0.78", "N 0.00 0.91 3.06", "N 1.51 1.76 0.62", "N -1.51 1.76 0.62", "N 0.00 1.00 -1.96", "N 1.65 -1.85 -1.93", "N -1.65 -1.85 -1.93"]}, "Bader_charges_and_volumes_in_HSE06": "Be +1.72 e and 1.7 Å³; Zn +1.09 e and 10.1 Å³", "elastic_dipole_eV": {"HSE06": [8.0, 7.7, -10.4, 0.3, 0.0, 0.0], "DD-r²SCAN": [8.4, 8.1, -10.6, 0.3, 0.0, 0.0], "r²SCAN": [7.5, 7.2, -10.9, 0.3, 0.0, 0.0]}, "relaxation_volume_Å3": {"HSE06": 0.7, "DD-r²SCAN": 0.8, "r²SCAN": 0.4}, "relaxation_volume_with_the_Fermi_level_at_the_conduction_band_Å3": {"HSE06": -13.3, "DD-r²SCAN": -13.2, "r²SCAN": -13.1}, "slopes_of_the_formation_energy": {"meV_per_%_of_biaxial_strain": {"(0 0 1)": {"HSE06": -217, "DD-r²SCAN": -224, "r²SCAN": -207}}, "meV_per_%_of_strain_under_uniaxial_stress": {"[1 0 0]": {"HSE06": -79, "DD-r²SCAN": -82, "r²SCAN": -76}, "[1 1 0], [0 1 0]": {"HSE06": -76, "DD-r²SCAN": -79, "r²SCAN": -73}}}}], "levels": [{"transition": "(0/-1)", "above_the_valence_band_eV": {"HSE06": 0.82, "DD-r²SCAN": 1.36, "r²SCAN": 0.38}, "growth_of_its_distance_from_the_valence_band_meV_per_GPa": {"HSE06": -13, "DD-r²SCAN": -14, "r²SCAN": -11}, "growth_of_its_distance_from_the_conduction_band_meV_per_GPa": {"HSE06": 57, "DD-r²SCAN": 58, "r²SCAN": 53}}, {"transition": "(-1/-2)", "above_the_valence_band_eV": {"HSE06": 1.74, "DD-r²SCAN": 2.28, "r²SCAN": 1.34}, "growth_of_its_distance_from_the_valence_band_meV_per_GPa": {"HSE06": 5, "DD-r²SCAN": 4, "r²SCAN": 7}, "growth_of_its_distance_from_the_conduction_band_meV_per_GPa": {"HSE06": 39, "DD-r²SCAN": 40, "r²SCAN": 36}}], "agreement_of_the_methods": "Each of the defect's volumes and slopes has 3 methods. Of the 17 that aren't close to zero, they agree on every sign, and their range is a median 7% of the largest size. They agree on the order of the charges' volumes.", "series_in_HSE06": {"hydrostatic_pressure": {"volume_change_%": [-1.5, 0.0, 1.5], "pressure_GPa": [3.27, 0.0, -3.08], "band_gap_eV": [5.761, 5.623, 5.485], "charge_0": {"change_in_formation_energy_meV": [38, 0, -47], "mean_distance_from_Zn_to_its_3_nearest_N_Å": [1.95, 1.959, 1.967], "mean_distance_from_Be_to_its_3_nearest_N_Å": [1.703, 1.712, 1.721]}, "charge_-1": {"change_in_formation_energy_meV": [-5, 0, -3], "mean_distance_from_Be_to_its_4_nearest_N_Å": [1.798, 1.811, 1.824], "mean_distance_from_Zn_to_its_3_nearest_N_Å": [1.963, 1.971, 1.979]}, "charge_-2": {"change_in_formation_energy_meV": [9, 0, -16], "mean_distance_from_Be_to_its_4_nearest_N_Å": [1.811, 1.824, 1.838], "mean_distance_from_Zn_to_its_4_nearest_N_Å": [2.015, 2.027, 2.039]}, "(0/-1)_above_the_valence_band_eV": [0.781, 0.824, 0.868], "(-1/-2)_above_the_valence_band_eV": [1.757, 1.743, 1.73]}, "biaxial_strain_on_(0 0 1)": {"strain_%": [-2.0, -1.0, 0.0, 1.0, 2.0], "stress_GPa": [-10.51, -5.05, 0.0, 4.65, 8.92], "volume_change_per_unit_strain": 1.42, "band_gap_eV": [6.014, 5.84, 5.623, 5.405, 5.189], "rise_of_the_valence_top_beyond_its_mean_slope_meV": [28, -2, 0, -4, -15], "charge_0": {"change_in_formation_energy_meV": [104, 55, 0, -59, -122], "mean_distance_from_Zn_to_its_3_nearest_N_Å": [1.934, 1.946, 1.959, 1.972, 1.987], "mean_distance_from_Be_to_its_3_nearest_N_Å": [1.677, 1.694, 1.712, 1.73, 1.748]}, "charge_-1": {"change_in_formation_energy_meV": [221, 132, 0, -134, -270], "mean_distance_from_Be_to_its_4_nearest_N_Å": [1.785, 1.798, 1.811, 1.825, 1.84], "mean_distance_from_Zn_to_its_3_nearest_N_Å": [1.947, 1.959, 1.971, 1.984, 1.998]}, "charge_-2": {"change_in_formation_energy_meV": [344, 214, 0, -217, -435], "mean_distance_from_Be_to_its_4_nearest_N_Å": [1.798, 1.811, 1.824, 1.839, 1.853], "mean_distance_from_Zn_to_its_4_nearest_N_Å": [2.004, 2.015, 2.027, 2.04, 2.053]}, "(0/-1)_above_the_valence_band_eV": [0.941, 0.901, 0.824, 0.749, 0.676], "(-1/-2)_above_the_valence_band_eV": [1.866, 1.826, 1.743, 1.661, 1.578]}, "uniaxial_stress_along_[1 0 0]_unless_another_is_named": {"strain_%": [-1.0, 0.0, 1.0], "stress_GPa": [-3.53, 0.0, 3.35], "volume_change_per_unit_strain": 0.51, "band_gap_eV": [5.698, 5.623, 5.544], "charge_0": {"direction": ["[0 1 0]", null, "[1 0 0]"], "change_in_formation_energy_meV": [16, 0, -23], "mean_distance_from_Zn_to_its_3_nearest_N_Å": [1.954, 1.959, 1.963], "mean_distance_from_Be_to_its_3_nearest_N_Å": [1.706, 1.712, 1.718]}, "charge_-1": {"direction": ["[1 0 0]", null, "[1 1 0]"], "change_in_formation_energy_meV": [43, 0, -50], "mean_distance_from_Be_to_its_4_nearest_N_Å": [1.806, 1.811, 1.816], "mean_distance_from_Zn_to_its_3_nearest_N_Å": [1.967, 1.971, 1.976]}, "charge_-2": {"direction": ["[1 1 0]", null, "[1 0 0]"], "change_in_formation_energy_meV": [74, 0, -81], "mean_distance_from_Be_to_its_4_nearest_N_Å": [1.82, 1.824, 1.83], "mean_distance_from_Zn_to_its_4_nearest_N_Å": [2.023, 2.027, 2.032]}, "(0/-1)_above_the_valence_band_eV": [0.851, 0.824, 0.797], "(-1/-2)_above_the_valence_band_eV": [1.774, 1.743, 1.713]}}, "run_times": ["HSE06 relaxation and search for lower states of the perfect supercell, in the DFT code (300 atoms): 30 s on one H100.", "HSE06 relaxation and search for lower states, in the DFT code, 3 runs (300 atoms): 34 to 37 s each on one H100.", "HSE06 relaxations and searches for lower states under strain of the perfect supercell, in the DFT code, 5 runs (300 atoms): 50 to 97 s each on one H200.", "HSE06 relaxations and searches for lower states under strain, in the DFT code, 3 runs (300 atoms): 200 to 233 s each on one H100.", "DD-r²SCAN relaxation and search for lower states of the perfect supercell, in the DFT code (300 atoms): 43 s on one H200.", "DD-r²SCAN relaxation and search for lower states, in the DFT code, 3 runs (300 atoms): 42 to 49 s each on one H100.", "r²SCAN relaxation and search for lower states of the perfect supercell, in the DFT code (300 atoms): 66 s on 16 vCPUs (AMD EPYC).", "r²SCAN relaxation and search for lower states, in the DFT code, 3 runs (300 atoms): 138 to 345 s each on 16 vCPUs (AMD EPYC 9755, Intel Xeon 6975P-C)."]}